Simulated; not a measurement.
{"formula": "BaV2O2F8", "space_group": "P-1", "property": "orbital make-up of the electronic states", "method": {"name": "r²SCAN+rVV10, with Löwdin's projections of the states", "program": "our DFT code", "known_error": "In our tests on 61 crystals, our DFT code and VASP agreed within 0.05 eV on a centre and 1 point on a share nine times in ten, but another choice of orbitals often changes a share by 10 to 60% of itself, and typically moves a centre by 0.1 eV, or by 0.3 for an early metal's d and 0.7 for a metal's p."}, "notes": ["Our DFT code projects the states on free atoms' orbitals, made orthogonal by Löwdin's method, and our own script averages over energy, so counts and shares are approximate.", "A shell's centre is the mean energy of the middle 80% of its filled states, over all its element's atoms, and its marks are the means around their 10% and 90% points. Its count includes its share of the bonds, so a formally empty shell has one too.", "What a shell has below the lowest energy that is counted, as in the 2s bands of N, O and F, is left out, so its count can be short.", "Energies are from the valence-band top, and states are counted down to −12 eV, or −17 for Ba 5p. A shell may have gaps between its marks, so its centre is a mean and needn't be a level. Weight in a distant band can pull a mark far out, and the centre too.", "The shares of the highest filled and the lowest empty state are means over any states that are degenerate with them. Those within 0.3 eV can differ, since a flatter band nearby can outweigh that state.", "The rest of the states lies in shells that aren't named, such as most elements' outer s, or in no orbital, as between the atoms. Most metals' empty p shells aren't projected on, so their neighbours' counts and shares take in part of that weight.", "The empty d shell of Ba is projected on for the shares, and not for the counts.", "The d shell of Ba is wide enough to take in part of the neighbours' states, so its weight in the filled states can be too high.", "These states are calculated without spin–orbit coupling, which would split Ba 5p.", "The remaining notes are on the crystal's structure and ground state.", "In our tests on thirteen oxides of pentavalent V, the gap in r²SCAN was from 13% narrower than the measured one to 30% wider, and more often wider."], "caution": "The crystal's structure or ground state is in some doubt; see the notes after the results.", "structure": {"cell": {"a": 4.838, "b": 5.926, "c": 6.603, "alpha": 107.63, "beta": 107.34, "gamma": 93.85}, "sites": [["Ba", "1a", 0, 0, 0], ["V", "2i", 0.3256, 0.3494, 0.7151], ["O", "2i", 0.3539, 0.2678, 0.4745], ["F", "2i", -0.0325, 0.2023, 0.6722], ["F", "2i", 0.1896, 0.626, 0.7365], ["F", "2i", 0.3119, 0.4667, 0.0977], ["F", "2i", 0.5414, 0.8891, 0.1761]], "relaxed_in": "r²SCAN+rVV10", "starting_structure": "a guess, made by putting other elements into another crystal's structure, and relaxing or resizing it with learned potentials"}, "values": {"filled_shells": {"Ba 5p": {"electrons_per_atom": 6.0, "centre_eV": -8.58, "lower_mark_eV": -8.7, "upper_mark_eV": -7.4}, "V 3d": {"electrons_per_atom": 2.7, "centre_eV": -2.85, "lower_mark_eV": -3.8, "upper_mark_eV": -0.9}, "O 2p": {"electrons_per_atom": 4.4, "centre_eV": -1.12, "lower_mark_eV": -2.9, "upper_mark_eV": -0.1}, "F 2p": {"electrons_per_atom": 5.6, "centre_eV": -2.02, "lower_mark_eV": -3.7, "upper_mark_eV": -0.6}}, "shares_within_0.3_eV_of_the_valence_band_top_percent": {"O 2p": 49, "F 2p": 44, "V 3d": 6, "the rest": 1}, "shares_within_0.3_eV_of_the_conduction_band_bottom_percent": {"V 3d": 80, "F 2p": 18, "Ba 5d": 1, "the rest": 2}, "shares_of_the_highest_filled_state_percent": {"O 2p": 52, "F 2p": 40, "V 3d": 7, "the rest": 1}, "shares_of_the_lowest_empty_state_percent": {"V 3d": 81, "F 2p": 16, "Ba 5d": 2, "the rest": 1}}, "ground_state": {"method": "r²SCAN+rVV10", "program": "our DFT code", "energy_above_hull_meV_per_atom": 0, "magnetic_order": "none"}, "notes_on_the_results": {"notes": ["The highest energy at which Ba 5p holds most of the states is −8.46 eV, and the next band begins 4.40 eV above that.", "The remaining notes are on the crystal's structure and ground state.", "The crystal's strongest bonds, judged by their lengths, formed layers before its relaxation, and now form a three-dimensional network."]}, "run_times": {"this_property": ["Our DFT code, r²SCAN+rVV10 single point with density of states, 2 runs (13 atoms, 150 k-points, 1,200-point k-mesh for the density of states): 41 to 72 s each on 16 vCPUs.", "Of these, the runs added for the analysis of the shells (methods run: r²SCAN+rVV10) used 19 vCPU-minutes.", "Of these, the runs added for the analysis of the band edges (methods run: r²SCAN+rVV10) used 11 vCPU-minutes.", "A calculation may also rest on runs that weren't added for it."]}}